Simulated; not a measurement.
{"formula": "BiMgO(AsO4)", "space_group": "P-1", "property": "orbital make-up of the electronic states", "method": {"name": "r²SCAN, with Löwdin's projections of the states", "program": "our DFT code", "known_error": "In our tests on 61 crystals, our DFT code and VASP agreed within 0.05 eV on a centre and 1 point on a share nine times in ten, but another choice of orbitals often changes a share by 10 to 60% of itself, and typically moves a centre by 0.1 eV, or by 0.3 for an early metal's d and 0.7 for a metal's p."}, "notes": ["Our DFT code projects the states on free atoms' orbitals, made orthogonal by Löwdin's method, and our own script averages over energy, so counts and shares are approximate.", "A shell's centre is the mean energy of the middle 80% of its filled states, over all its element's atoms, and its marks are the means around their 10% and 90% points. Its count includes its share of the bonds, so a formally empty shell has one too.", "What a shell has below the lowest energy that is counted, as in the 2s bands of N, O and F, is left out, so its count can be short.", "Energies are from the valence-band top, and states are counted down to −12 eV, or −17 for Bi 6s and As 4s. A shell may have gaps between its marks, so its centre is a mean and needn't be a level. Weight in a distant band can pull a mark far out, and the centre too.", "The shares of the highest filled and the lowest empty state are means over any states that are degenerate with them. Those within 0.3 eV can differ, since a flatter band nearby can outweigh that state.", "The rest of the states lies in shells that aren't named, such as most elements' outer s, or in no orbital, as between the atoms. Most metals' empty p shells aren't projected on, so their neighbours' counts and shares take in part of that weight.", "These states are calculated without spin–orbit coupling, which would split Bi 6p.", "The remaining notes are on the crystal's structure and ground state.", "With spin–orbit coupling a gap in r²SCAN is usually too narrow, so it needn't be nearer the real one than the gap without."], "values": {"filled_shells": {"Bi 6s": {"electrons_per_atom": 1.7, "centre_eV": -7.9, "lower_mark_eV": -10.0, "upper_mark_eV": -0.9}, "Bi 6p": {"electrons_per_atom": 1.4, "centre_eV": -3.27, "lower_mark_eV": -6.0, "upper_mark_eV": -0.9}, "As 4s": {"electrons_per_atom": 0.5, "centre_eV": -8.4, "lower_mark_eV": -9.6, "upper_mark_eV": -7.2}, "As 4p": {"electrons_per_atom": 1.2, "centre_eV": -4.77, "lower_mark_eV": -5.6, "upper_mark_eV": -2.7}, "O 2p": {"electrons_per_atom": 5.1, "centre_eV": -2.4, "lower_mark_eV": -5.8, "upper_mark_eV": -0.7}}, "shares_within_0.3_eV_of_the_valence_band_top_percent": {"O 2p": 76, "Bi 6s": 14, "Bi 6p": 7, "the rest": 2}, "shares_within_0.3_eV_of_the_conduction_band_bottom_percent": {"Bi 6p": 54, "O 2p": 18, "As 4s": 8, "As 4p": 1, "the rest": 18}, "shares_of_the_highest_filled_state_percent": {"O 2p": 75, "Bi 6s": 15, "Bi 6p": 8, "the rest": 1}, "shares_of_the_lowest_empty_state_percent": {"Bi 6p": 52, "O 2p": 20, "As 4s": 8, "As 4p": 1, "the rest": 19}}, "structure": {"cell": {"a": 5.29, "b": 6.764, "c": 6.868, "alpha": 110.81, "beta": 107.95, "gamma": 95.86}, "sites": [["Bi", "2i", 0.0921, 0.2609, 0.0321], ["Mg", "2i", 0.331, 0.8656, 0.7295], ["As", "2i", 0.3425, 0.3161, 0.6127], ["O", "2i", 0.0814, 0.2751, 0.3742], ["O", "2i", 0.234, 0.1549, 0.7258], ["O", "2i", 0.2688, 0.9998, 0.0477], ["O", "2i", 0.3721, 0.7394, 0.4277], ["O", "2i", 0.4181, 0.5832, 0.7921]], "relaxed_in": "r²SCAN", "starting_structure": "a guess, made by putting other elements into another crystal's structure, and relaxing or resizing it with learned potentials"}, "ground_state": {"method": "r²SCAN", "program": "our DFT code", "energy_above_hull_meV_per_atom": 0, "magnetic_order": "none"}, "notes_on_the_results": {"notes": ["The remaining notes are on the crystal's structure and ground state.", "Without spin–orbit coupling, a wide gap in r²SCAN of an oxide of Bi is typically within about 10% of the measured edge of absorption."]}, "run_times": {"this_property": ["Our DFT code, r²SCAN single point with density of states (16 atoms, 100 k-points, 1,080-point k-mesh for the density of states): 47 s on 16 vCPUs (AMD EPYC)."]}}